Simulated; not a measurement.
{"formula": "FrGdCdTe3", "space_group": "Cmcm", "property": "magnetic ground state among collinear orders", "method": {"name": "r²SCAN+rVV10", "program": "dft", "known_error": "On compounds whose moments are Gd's in our tests, it told rightly whether a magnet has a net moment or is an antiferromagnet in 74 of 88, and gave a net moment to 14 of the 68 antiferromagnets."}, "notes": ["The moments are spins alone, and a site's is that within a sphere whose radius is about 0.4 of its atom's shortest bond.", "The values with spin–orbit coupling rest on a further run, with no atom moved and the spins started along c. All the others leave it out.", "Nearly all the compounds of Fr from which the hull is built are copies of like elements' compounds, so a missing competing phase is likelier than usual.", "The gap in r²SCAN+rVV10 is typically 20 to 30% too narrow, by our tests.", "With spin–orbit coupling a gap in r²SCAN+rVV10 is usually too narrow, so it needn't be nearer the real one than the gap without."], "caution": "Some of these results are doubtful; see the notes after them.", "structure": {"cell": {"a": 4.527, "b": 17.049, "c": 11.861}, "sites": [["Fr", "4c", 0, 0.2529, 0.25], ["Gd", "4a", 0, 0, 0], ["Cd", "4c", 0, 0.541, 0.25], ["Te", "4c", 0, 0.938, 0.25], ["Te", "8f", 0, 0.3767, 0.5464]], "relaxed_in": "r²SCAN+rVV10", "starting_structure": "a guess, made by putting other elements into another crystal's structure, with its cell estimated from like compounds, by learned potentials and a fit to DFT's volumes"}, "values": {"magnetic_order": "antiferromagnetic", "kind_of_order_is_decided_in_this_method": true, "net_moment_μB_per_formula_unit": 0.0, "site_moments_μB": {"Gd": [7.03, -7.03]}, "with_spin_orbit": {"sizes_of_spin_moments_μB": {"Gd": 6.99}}, "without_it_on_the_same_k_points": {"sizes_of_spin_moments_μB": {"Gd": 7.02}}, "list_of_orders": [{"order": "the ground state's order (spins opposed in all of the Gd–Gd pairs at 4.53 Å, all at 5.93 Å and half at 8.83 Å)", "energy_meV_per_magnetic_atom": -2.0}, {"order": "spins opposed in all of the Gd–Gd pairs at 4.53 Å, half at 5.93 Å and half at 8.83 Å", "energy_meV_per_magnetic_atom": -1.4}, {"order": "spins opposed in none of the Gd–Gd pairs at 4.53 Å, all at 5.93 Å and none at 8.83 Å", "energy_meV_per_magnetic_atom": -1.1}, {"order": "spins opposed in none of the Gd–Gd pairs at 4.53 Å, all at 5.93 Å and all at 8.83 Å", "energy_meV_per_magnetic_atom": -1.1}, {"order": "parallel spins", "energy_meV_per_magnetic_atom": 0}]}, "ground_state": {"method": "r²SCAN+rVV10", "program": "dft", "energy_above_hull_meV_per_atom": 0}, "notes_on_the_results": {"notes": ["By their coarse meshes of k-points, the list's energies can be several meV off.", "Spins are opposed in all of the Gd–Gd pairs at 4.53 Å and in all at 5.93 Å. The spins form alternating (112) layers, 3.5 Å apart. The pairs that Te bridges at over 140° are Gd–Te–Gd at 5.93 Å (141°), all opposed.", "This is the lowest state found from nine collinear starts. The list's distances and energies, per Gd, are from rougher runs with fewer k-points, on the structure relaxed from parallel spins. With the two compared states relaxed and with the full k-points, this state lies 1.5 meV per Gd below parallel spins. The list leaves out further states, from −0.9 up.", "The ground state's band edges weren't searched for again with spin–orbit coupling, so its gap with that may be too wide."]}}